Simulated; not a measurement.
{"material": "P4/nmm SmSF(001) on R-3m CuRhO₂(01-12)", "family": "junctions of semiconductors and insulators", "design": {"substrate": "CuRhO2", "film": "SmSF", "fit": 1}, "method": "One abrupt interface between two stoichiometric slabs in vacuum, at 0 K, with the film strained to the substrate. Indices are on the axes of each space group's standard setting. Each crystal was relaxed beforehand in r²SCAN+rVV10 in VASP. The learned potential PET-MAD ranked its faces and endings, and with D3 chose the arrangement, and but for magnetic metals and some other magnets set the film's thinning and inner displacements and each slab's far face, which DFT holds as they are. r²SCAN+rVV10 in our DFT code (PAW, 480 eV, dipole correction) relaxed up to 6 Å on each side of the interface, and the same atoms of each slab alone, for up to three pairs of endings. The values are those of the pair with the highest work of separation less the cost of its two cuts, which is the potential's less what the bare slabs gain in DFT. Band edges are those of the unstrained bulk crystals in HSE06, plus any spin–orbit shift from r²SCAN in VASP, lined up by the atoms' potentials in each slab's middle, and followed to the interface along any field there.", "check_against_measurements": {"summary": "The valence offsets were compared with published measurements on 103 pairs, whatever face was measured, and the conduction offsets on 40, many of them derived from measured gaps. They were 0.91 and 0.93 eV off (root mean square). Half of the valence offsets were within 0.38 eV, but 19 missed by over 1 eV, and the worst by 3.9 eV. Sorted afterwards, those with a face that is said to be made neutral by a partly filled plane, or with a warning of a field, did no better than predicting no change, and those with a gap of over 6 eV were about 1.2 eV off. The work and the dipole are unchecked. About a fifth of the library was added after this comparison: most of its magnets, ordered alloys and semimetals, every crystal of over 24 atoms, and those with Pr, Nd or a noble gas.", "properties": {"valence offset": {"bar": "missed, with a mean error in a change of 0.92 eV, against a bar of 0.35 and 1.76 for predicting no change", "least_change_taken_as_resolved": "0.95 eV"}, "conduction offset": {"bar": "missed, with a mean error in a change of 0.70 eV, against a bar of 0.35 and 1.42 for predicting no change", "least_change_taken_as_resolved": "0.95 eV"}}}, "known_limit": "Where our DFT code holds a lanthanide's 4f shell in the core, it uses pslibrary's PAW files with an added f projector. That projector was set by agreement with VASP, so a repeat in VASP isn't wholly independent. Our DFT code often warns that a k-mesh, which is shifted off Γ, lacks the crystal's symmetry. For 107 bulk crystals with that warning, the HSE06 gaps were within 0.1 eV of VASP's. Its effect on the slabs is untested.", "warnings": ["The 4f electrons of Sm are held in the core, as for a trivalent atom, by pslibrary's PAW files with an added f projector that was set by agreement with VASP.", "Nothing tests how far the two crystals would react in time, or whether this interface could be grown. Other faces, endings or oxygen contents can give very different values."], "substrate": {"formula": "CuRhO2", "space_group": "R-3m", "lattice_lengths_A": [3.072, 3.072, 17.074], "face": "(01-12)", "cells_in_the_ending": 1, "outer_planes_before_relaxing": "O, CuRh at 0.5 Å, O at 1.1 Å, O at 2.5 Å", "on_the_relaxed_bare_face": "each element's outermost atom lies at a depth of 0.0 Å for O, 0.5 Å for Rh and 0.6 Å for Cu", "hse06_gap_eV": 2.29, "r2scan_rvv10_gap_without_spin_orbit_coupling_eV": 1.0, "spin_orbit_coupling_included": true, "bare_ionisation_energy_eV": 5.81, "bare_electron_affinity_eV": 3.52}, "film": {"formula": "SmSF", "space_group": "P4/nmm", "lattice_lengths_A": [3.866, 3.866, 6.854], "face": "(001)", "cells_in_the_ending": 1, "outer_planes_before_relaxing": "S, Sm at 0.9 Å, F₂ at 2.4 Å", "on_the_relaxed_bare_face": "each element's outermost atom lies at a depth of 0.0 Å for S, 1.0 Å for Sm and 2.5 Å for F", "note": "The lattice lengths are the unstrained crystal's, and the bare levels the strained film's.", "hse06_gap_eV": 2.04, "r2scan_rvv10_gap_without_spin_orbit_coupling_eV": 1.6, "spin_orbit_coupling_included": true, "bare_ionisation_energy_eV": 7.16, "bare_electron_affinity_eV": 5.12}, "fit": "5 cells of SmSF(001) on 4 of CuRhO₂(01-12), with [2-10] along [4-1-3-1], in 73.3 Å² and 234 atoms; the film is strained by +0.5% and −2.5% in the plane and +1.1% along its normal", "values": {"valence_offset_eV": -0.97, "conduction_offset_eV": -1.22, "work_of_separation_J_per_m2": 1.03, "shortest_distance_across_A": 2.31, "interface_dipole_eV": 0.38, "alignment": "staggered (type II), with the lower conduction edge in SmSF and the higher valence edge in CuRhO₂"}, "standard_errors": {}, "definitions": {"valence_offset_eV": "The film's valence edge less the substrate's.", "conduction_offset_eV": "The film's conduction edge less the substrate's.", "work_of_separation_J_per_m2": "The energy to part the interface into two relaxed slabs, with the film still strained.", "shortest_distance_across_A": "The shortest distance between an atom of the substrate and one of the film.", "interface_dipole_eV": "How far joining raises the film's levels against the substrate's, from where a common vacuum level puts them."}, "search": ["the learned potential PET-MAD, with D3's dispersion, relaxed 32 placings, and has a work of separation of 1.14 J/m² for this one", "CuRhO₂ ends, before relaxing and in one cell of its face, in O, CuRh at 0.5 Å, O at 1.1 Å, O at 2.5 Å", "SmSF ends, before relaxing and in one cell of its face, in S, Sm at 0.9 Å, F₂ at 2.4 Å", "the potential has no spin, and was given Y in place of Sm"], "other_endings": [], "bonding": "shortest distance across 2.31 Å (S–Rh, the film's atom first); contacts within 1.17 times their covalent radii and 0.7 Å of both atoms' shortest: S–Rh 4.1 per nm² at 2.31–2.49 Å, Sm–O 2.7 per nm² at 2.39–2.40 Å, S–Cu 1.4 per nm² at 2.51 Å, Sm–Rh 1.4 per nm² at 3.60 Å, Sm–Cu 1.4 per nm² at 3.60 Å", "structure": {"cell_A": [[6.144, 5.961, 0.0], [-6.144, 5.961, 0.0], [0.0, 0.0, 56.0]], "symbols": "O Cu Rh O O Cu Rh O O Cu Rh O O Cu Rh O O Cu Rh O O Cu Rh O O Cu Rh O O Cu Rh O O Cu Rh O O Cu Rh O O Cu Rh O O Cu Rh O O Cu Rh O O Cu Rh O O Cu Rh O O Cu Rh O O Cu Rh O O Cu Rh O O Cu Rh O O Cu Rh O O Cu Rh O O Cu Rh O O Cu Rh O O Cu Rh O O Cu Rh O O Cu Rh O O Cu Rh O O Cu Rh O O Cu Rh O O Cu Rh O O Cu Rh O O Cu Rh O O Cu Rh O O Cu Rh O O Cu Rh O O Cu Rh O S Sm F F Sm S S Sm F F Sm S S Sm F F Sm S S Sm F F Sm S S Sm F F Sm S S Sm F F Sm S S Sm F F Sm S S Sm F F Sm S S Sm F F Sm S S Sm F F Sm S S Sm F F Sm S S Sm F F Sm S S Sm F F Sm S S Sm F F Sm S S Sm F F Sm S", "substrate_atoms": 144, "positions_from_the_learned_potential_A": [[-3.08, 7.3, 7.17], [3.07, 5.63, 7.83], [-1.54, 8.48, 7.64], [3.07, 3.83, 8.16], [-1.54, 8.12, 9.61], [-1.53, 6.34, 10.07], [3.07, 3.39, 10.16], [4.61, 4.62, 10.71], [-3.07, 8.92, 12.17], [-3.07, 7.17, 12.71], [-1.54, 10.15, 12.71], [3.07, 5.43, 13.26], [-1.54, 9.71, 14.71], [-1.54, 7.97, 15.25], [3.07, 4.98, 15.25], [-1.54, 6.22, 15.8], [3.07, 4.54, 17.25], [-3.07, 8.76, 17.79], [4.61, 5.78, 17.79], [-3.07, 7.01, 18.34], [4.61, 5.33, 19.79], [-1.54, 9.55, 20.33], [-3.07, 6.57, 20.33], [-1.54, 7.8, 20.88], [-0.0, 6.12, 22.33], [3.07, 4.38, 22.87], [-1.54, 7.36, 22.87], [-3.07, 8.59, 23.42], [-1.52, 6.92, 24.87], [4.6, 5.18, 25.41], [-3.08, 8.15, 25.37], [-1.53, 9.36, 25.86], [0.09, 7.7, 27.4], [-3.01, 5.86, 27.72], [-1.54, 8.89, 27.84], [3.07, 4.12, 28.06], [-0.0, 1.34, 7.17], [-0.0, 5.63, 7.83], [1.53, 2.52, 7.64], [-0.0, 3.83, 8.16], [1.54, 2.16, 9.61], [-4.61, 6.34, 10.07], [-0.0, 3.39, 10.16], [1.54, 4.62, 10.71], [0.0, 2.96, 12.17], [0.0, 1.21, 12.71], [1.54, 4.19, 12.71], [0.0, 5.43, 13.26], [1.54, 3.75, 14.71], [1.54, 2.0, 15.25], [0.0, 4.98, 15.25], [-4.61, 6.22, 15.8], [0.0, 4.54, 17.25], [0.0, 2.8, 17.79], [1.54, 5.78, 17.79], [0.0, 1.05, 18.34], [1.54, 5.33, 19.79], [1.54, 3.59, 20.33], [0.0, 0.61, 20.33], [1.54, 1.84, 20.88], [-3.07, 6.12, 22.33], [0.0, 4.38, 22.87], [-4.61, 7.36, 22.87], [0.0, 2.63, 23.42], [-4.62, 6.92, 24.87], [1.52, 5.2, 25.53], [-0.03, 2.21, 25.42], [1.5, 3.42, 25.99], [-3.03, 7.6, 27.27], [5.95, 5.94, 27.59], [1.6, 2.8, 27.96], [0.19, 4.1, 28.62], [-0.0, 7.3, 7.17], [-0.0, 11.59, 7.83], [1.53, 8.48, 7.64], [-0.0, 9.79, 8.16], [1.54, 8.12, 9.61], [1.54, 6.34, 10.07], [-0.0, 9.35, 10.16], [-4.61, 4.62, 10.71], [0.0, 8.92, 12.17], [0.0, 7.17, 12.71], [1.54, 10.15, 12.71], [0.0, 11.39, 13.26], [1.54, 9.71, 14.71], [1.54, 7.97, 15.25], [0.0, 10.95, 15.25], [1.54, 6.22, 15.8], [0.0, 10.5, 17.25], [0.0, 8.76, 17.79], [-4.61, 5.78, 17.79], [0.0, 7.01, 18.34], [-4.61, 5.33, 19.79], [1.54, 9.55, 20.33], [0.0, 6.57, 20.33], [1.54, 7.8, 20.88], [3.07, 6.12, 22.33], [0.0, 10.34, 22.87], [1.54, 7.36, 22.87], [0.0, 8.59, 23.42], [1.56, 6.92, 24.88], [-4.59, 5.18, 25.47], [0.03, 8.15, 25.41], [1.56, 9.38, 26.01], [3.05, 7.77, 27.5], [0.19, 5.9, 27.95], [1.46, 9.09, 28.08], [-0.17, 10.25, 28.18], [3.07, 7.3, 7.17], [-3.08, 5.63, 7.83], [-1.54, 2.52, 7.64], [-3.08, 3.83, 8.16], [-1.54, 2.16, 9.61], [4.61, 6.34, 10.07], [-3.07, 3.39, 10.16], [-1.54, 4.62, 10.71], [3.07, 8.92, 12.17], [3.07, 7.17, 12.71], [-1.54, 4.19, 12.71], [-3.07, 5.43, 13.26], [-1.54, 3.75, 14.71], [-1.54, 2.0, 15.25], [-3.07, 4.98, 15.25], [4.61, 6.22, 15.8], [-3.07, 4.54, 17.25], [3.07, 8.76, 17.79], [-1.54, 5.78, 17.79], [3.07, 7.01, 18.34], [-1.54, 5.33, 19.79], [-1.54, 3.59, 20.33], [3.07, 6.57, 20.33], [-1.54, 1.84, 20.88], [-0.0, 0.16, 22.33], [-3.07, 4.38, 22.87], [4.61, 7.36, 22.87], [3.07, 8.59, 23.42], [4.6, 6.93, 24.87], [-1.55, 5.19, 25.47], [3.07, 8.17, 25.46], [-1.54, 3.45, 26.03], [-0.09, 1.75, 27.41], [3.04, 5.91, 27.67], [-1.54, 3.01, 28.08], [-3.04, 4.32, 28.68], [0.83, 3.7, 48.83], [3.28, 4.89, 47.88], [1.44, 5.48, 46.35], [2.67, 3.1, 46.38], [0.82, 3.69, 44.83], [3.28, 4.89, 44.01], [0.82, 3.7, 41.97], [3.28, 4.89, 41.1], [1.44, 5.48, 39.51], [2.67, 3.1, 39.54], [0.82, 3.69, 37.95], [3.28, 4.89, 37.08], [0.82, 3.7, 35.04], [3.27, 4.88, 34.26], [1.32, 5.47, 32.69], [2.68, 3.09, 32.76], [0.69, 3.85, 30.87], [3.31, 5.0, 30.55], [-1.63, 8.47, 48.83], [0.83, 9.66, 47.88], [-1.01, 10.25, 46.35], [0.21, 7.87, 46.38], [-1.64, 8.46, 44.83], [0.82, 9.66, 44.01], [-1.63, 8.47, 41.97], [0.82, 9.66, 41.1], [-1.02, 10.25, 39.51], [0.21, 7.87, 39.54], [-1.63, 8.46, 37.95], [0.82, 9.66, 37.08], [-1.63, 8.47, 35.04], [0.85, 9.66, 34.28], [-0.91, 10.26, 32.7], [0.18, 7.86, 32.78], [-1.71, 8.51, 31.33], [0.9, 9.4, 30.38], [5.74, 6.08, 48.83], [-4.09, 7.27, 47.88], [0.22, 1.91, 46.35], [-4.7, 5.48, 46.38], [5.74, 6.08, 44.83], [-4.09, 7.27, 44.01], [5.74, 6.08, 41.97], [-4.09, 7.27, 41.1], [0.21, 1.91, 39.51], [-4.7, 5.48, 39.54], [5.74, 6.08, 37.95], [-4.09, 7.27, 37.08], [5.74, 6.08, 35.04], [-4.11, 7.28, 34.21], [0.23, 1.9, 32.63], [-4.67, 5.51, 32.55], [5.77, 6.07, 31.22], [-4.18, 7.5, 30.06], [-2.86, 4.89, 48.83], [-0.4, 6.08, 47.88], [-2.24, 6.68, 46.35], [-1.02, 4.29, 46.38], [-2.86, 4.89, 44.83], [-0.41, 6.08, 44.01], [-2.86, 4.89, 41.97], [-0.4, 6.08, 41.1], [-2.25, 6.68, 39.51], [-1.02, 4.29, 39.54], [-2.86, 4.89, 37.95], [-0.41, 6.08, 37.08], [-2.86, 4.89, 35.04], [-0.44, 6.06, 34.23], [-2.35, 6.68, 32.62], [-1.05, 4.3, 32.59], [-2.88, 4.83, 30.93], [-0.54, 6.3, 30.27], [2.06, 7.28, 48.83], [-1.63, 2.5, 47.88], [2.67, 9.06, 46.35], [3.9, 6.68, 46.38], [2.05, 7.27, 44.83], [-1.63, 2.5, 44.01], [2.05, 7.27, 41.97], [-1.63, 2.5, 41.1], [2.67, 9.06, 39.51], [3.9, 6.68, 39.54], [2.05, 7.27, 37.95], [-1.63, 2.5, 37.08], [2.05, 7.27, 35.04], [-1.6, 2.53, 34.24], [2.71, 9.08, 32.7], [3.96, 6.74, 32.79], [2.06, 7.23, 31.4], [-1.65, 2.37, 30.3]], "relaxed_positions_A": [[-3.08, 7.3, 7.17], [3.07, 5.63, 7.83], [-1.54, 8.48, 7.64], [3.07, 3.83, 8.16], [-1.54, 8.12, 9.61], [-1.53, 6.34, 10.07], [3.07, 3.39, 10.16], [4.61, 4.62, 10.71], [-3.07, 8.92, 12.17], [-3.07, 7.17, 12.71], [-1.54, 10.15, 12.71], [3.07, 5.43, 13.26], [-1.54, 9.71, 14.71], [-1.54, 7.97, 15.25], [3.07, 4.98, 15.25], [-1.54, 6.22, 15.8], [3.07, 4.54, 17.25], [-3.07, 8.76, 17.79], [4.61, 5.78, 17.79], [-3.07, 7.01, 18.34], [4.61, 5.33, 19.79], [-1.54, 9.55, 20.33], [-3.07, 6.57, 20.33], [-1.54, 7.8, 20.88], [0.0, 6.12, 22.33], [3.07, 4.38, 22.87], [-1.54, 7.36, 22.87], [-3.07, 8.59, 23.42], [-1.52, 6.91, 24.86], [4.59, 5.18, 25.44], [-3.08, 8.13, 25.37], [-1.53, 9.35, 25.87], [0.09, 7.66, 27.38], [-3.01, 5.82, 27.7], [-1.55, 8.87, 27.8], [3.07, 4.09, 28.1], [-0.0, 1.34, 7.17], [-0.0, 5.63, 7.83], [1.53, 2.52, 7.64], [-0.0, 3.83, 8.16], [1.54, 2.16, 9.61], [-4.61, 6.34, 10.07], [-0.0, 3.39, 10.16], [1.54, 4.62, 10.71], [0.0, 2.96, 12.17], [0.0, 1.21, 12.71], [1.54, 4.19, 12.71], [0.0, 5.43, 13.26], [1.54, 3.75, 14.71], [1.54, 2.0, 15.25], [0.0, 4.98, 15.25], [-4.61, 6.22, 15.8], [0.0, 4.54, 17.25], [0.0, 2.8, 17.79], [1.54, 5.78, 17.79], [0.0, 1.05, 18.34], [1.54, 5.33, 19.79], [1.54, 3.59, 20.33], [0.0, 0.61, 20.33], [1.54, 1.84, 20.88], [-3.07, 6.12, 22.33], [0.0, 4.38, 22.87], [-4.61, 7.36, 22.87], [0.0, 2.63, 23.42], [-4.63, 6.9, 24.87], [1.52, 5.18, 25.51], [-0.02, 2.19, 25.43], [1.5, 3.4, 26.0], [-3.04, 7.56, 27.27], [5.97, 5.91, 27.61], [1.6, 2.78, 27.96], [0.18, 4.07, 28.6], [-0.0, 7.3, 7.17], [-0.0, 11.59, 7.83], [1.53, 8.48, 7.64], [-0.0, 9.79, 8.16], [1.54, 8.12, 9.61], [1.54, 6.34, 10.07], [-0.0, 9.35, 10.16], [-4.61, 4.62, 10.71], [0.0, 8.92, 12.17], [0.0, 7.17, 12.71], [1.54, 10.15, 12.71], [0.0, 11.39, 13.26], [1.54, 9.71, 14.71], [1.54, 7.97, 15.25], [0.0, 10.95, 15.25], [1.54, 6.22, 15.8], [0.0, 10.5, 17.25], [0.0, 8.76, 17.79], [-4.61, 5.78, 17.79], [0.0, 7.01, 18.34], [-4.61, 5.33, 19.79], [1.54, 9.55, 20.33], [0.0, 6.57, 20.33], [1.54, 7.8, 20.88], [3.07, 6.12, 22.33], [0.0, 10.34, 22.87], [1.54, 7.36, 22.87], [0.0, 8.59, 23.42], [1.56, 6.91, 24.88], [-4.59, 5.16, 25.45], [0.04, 8.14, 25.41], [1.57, 9.37, 26.01], [3.04, 7.74, 27.49], [0.17, 5.85, 27.89], [1.46, 9.05, 28.06], [-0.17, 10.21, 28.16], [3.07, 7.3, 7.17], [-3.08, 5.63, 7.83], [-1.54, 2.52, 7.64], [-3.08, 3.83, 8.16], [-1.54, 2.16, 9.61], [4.61, 6.34, 10.07], [-3.07, 3.39, 10.16], [-1.54, 4.62, 10.71], [3.07, 8.92, 12.17], [3.07, 7.17, 12.71], [-1.54, 4.19, 12.71], [-3.07, 5.43, 13.26], [-1.54, 3.75, 14.71], [-1.54, 2.0, 15.25], [-3.07, 4.98, 15.25], [4.61, 6.22, 15.8], [-3.07, 4.54, 17.25], [3.07, 8.76, 17.79], [-1.54, 5.78, 17.79], [3.07, 7.01, 18.34], [-1.54, 5.33, 19.79], [-1.54, 3.59, 20.33], [3.07, 6.57, 20.33], [-1.54, 1.84, 20.88], [0.0, 0.16, 22.33], [-3.07, 4.38, 22.87], [4.61, 7.36, 22.87], [3.07, 8.59, 23.42], [4.6, 6.92, 24.86], [-1.53, 5.18, 25.47], [3.08, 8.16, 25.46], [-1.53, 3.44, 26.03], [-0.09, 1.71, 27.41], [3.02, 5.87, 27.64], [-1.54, 2.97, 28.08], [-3.05, 4.28, 28.65], [0.82, 3.72, 48.99], [3.28, 4.91, 48.04], [1.44, 5.51, 46.51], [2.67, 3.12, 46.54], [0.82, 3.72, 44.98], [3.28, 4.91, 44.17], [0.82, 3.72, 42.13], [3.28, 4.91, 41.26], [1.43, 5.51, 39.67], [2.66, 3.12, 39.7], [0.82, 3.72, 38.11], [3.28, 4.91, 37.24], [0.82, 3.72, 35.2], [3.27, 4.91, 34.33], [1.34, 5.48, 32.78], [2.65, 3.1, 32.83], [0.73, 3.83, 30.92], [3.33, 5.0, 30.57], [-1.63, 8.49, 48.99], [0.82, 9.68, 48.04], [-1.02, 10.28, 46.51], [0.21, 7.89, 46.54], [-1.64, 8.49, 44.98], [0.82, 9.68, 44.17], [-1.64, 8.49, 42.13], [0.82, 9.68, 41.26], [-1.02, 10.28, 39.67], [0.2, 7.89, 39.7], [-1.64, 8.49, 38.11], [0.82, 9.68, 37.24], [-1.64, 8.49, 35.2], [0.85, 9.68, 34.36], [-0.92, 10.28, 32.79], [0.18, 7.89, 32.86], [-1.7, 8.52, 31.37], [0.88, 9.45, 30.38], [5.74, 6.11, 48.99], [-4.09, 7.3, 48.04], [0.21, 1.93, 46.51], [-4.71, 5.51, 46.54], [5.73, 6.1, 44.98], [-4.1, 7.3, 44.17], [5.73, 6.1, 42.13], [-4.1, 7.3, 41.26], [0.2, 1.93, 39.67], [-4.71, 5.51, 39.7], [5.73, 6.1, 38.11], [-4.1, 7.3, 37.24], [5.73, 6.1, 35.2], [-4.12, 7.3, 34.31], [0.21, 1.93, 32.7], [-4.67, 5.52, 32.64], [5.78, 6.07, 31.21], [-4.16, 7.47, 30.07], [-2.86, 4.91, 48.99], [-0.41, 6.11, 48.04], [-2.25, 6.7, 46.51], [-1.02, 4.32, 46.54], [-2.87, 4.91, 44.98], [-0.41, 6.1, 44.17], [-2.87, 4.91, 42.13], [-0.41, 6.1, 41.26], [-2.25, 6.7, 39.67], [-1.02, 4.32, 39.7], [-2.87, 4.91, 38.11], [-0.41, 6.1, 37.24], [-2.87, 4.91, 35.2], [-0.44, 6.08, 34.33], [-2.33, 6.69, 32.72], [-1.05, 4.32, 32.66], [-2.88, 4.88, 30.96], [-0.5, 6.32, 30.27], [2.05, 7.3, 48.99], [-1.64, 2.53, 48.04], [2.67, 9.09, 46.51], [3.89, 6.7, 46.54], [2.04, 7.29, 44.98], [-1.64, 2.53, 44.17], [2.05, 7.3, 42.13], [-1.64, 2.53, 41.26], [2.66, 9.08, 39.67], [3.89, 6.7, 39.7], [2.05, 7.29, 38.11], [-1.64, 2.53, 37.24], [2.05, 7.3, 35.2], [-1.61, 2.55, 34.32], [2.7, 9.11, 32.77], [3.95, 6.75, 32.85], [2.04, 7.25, 31.4], [-1.66, 2.38, 30.3]], "largest_force_eV_per_A": 0.053}, "run_times": ["structure search with the learned potential PET-MAD and D3 (234 atoms): 350 s on 16 vCPUs (AMD EPYC).", "r²SCAN+rVV10 potentials and edges of a bulk crystal in our DFT code, 2 runs (4 to 6 atoms): 4 to 7 s each on 16 vCPUs (AMD EPYC).", "HSE06 band edges of a bulk crystal in our DFT code (4 atoms): 7 s on 16 vCPUs (AMD EPYC).", "HSE06 band edges of a bulk crystal in our DFT code (6 atoms): 72 s on 16 vCPUs (Intel Xeon).", "r²SCAN+rVV10 relaxation of a slab in our DFT code, 3 runs (90 to 234 atoms): 101 to 1,583 s each on 16 vCPUs (AMD EPYC, Intel Xeon).", "r²SCAN+rVV10 single point of a slab in our DFT code (234 atoms): 679 s on 60 vCPUs (Intel Xeon).", "r²SCAN+rVV10 single point of a slab in our DFT code, 2 runs (90 to 144 atoms): 101 to 218 s each on 16 vCPUs (AMD EPYC, Intel Xeon)."]}